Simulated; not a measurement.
{"formula": "Nb5W4Al", "space_group": "P4/mmm", "property": "orbital make-up of the electronic states", "method": {"name": "r²SCAN, with Löwdin's projections of the states", "program": "our DFT code", "known_error": "In our tests on 61 crystals, our DFT code and VASP agreed within 0.05 eV on a centre and 1 point on a share nine times in ten, but another choice of orbitals often changes a share by 10 to 60% of itself, and typically moves a centre by 0.1 eV, or by 0.3 for an early metal's d and 0.7 for a metal's p."}, "notes": ["Our DFT code projects the states on free atoms' orbitals, made orthogonal by Löwdin's method, and our own script averages over energy, so counts and shares are approximate.", "A shell's centre is the mean energy of the middle 80% of its filled states, over all its element's atoms, and its marks are the means around their 10% and 90% points. Its count includes its share of the bonds, so a formally empty shell has one too.", "Energies are from the Fermi level, and states are counted down to −17 eV. A shell may have gaps between its marks, so its centre is a mean and needn't be a level. Weight in a distant band can pull a mark far out, and the centre too.", "Densities of states are of both spins, and are converged to about 5%, except beside narrow peaks and in dips. Those at the Fermi level are averaged over about 0.1 eV, so beside a steep edge they take in its tail.", "The rest of the states lies in shells that aren't named, such as most elements' outer s, or in no orbital, as between the atoms. Most metals' empty p shells aren't projected on, so their neighbours' counts and shares take in part of that weight.", "These states are calculated without spin–orbit coupling, which would split W 5d."], "structure": {"cell": {"a": 3.272, "c": 15.728}, "sites": [["Nb", "1a", 0, 0, 0], ["Nb", "2g", 0, 0, 0.2026], ["Nb", "2g", 0, 0, 0.4009], ["W", "2h", 0.5, 0.5, 0.1018], ["W", "2h", 0.5, 0.5, 0.3067], ["Al", "1d", 0.5, 0.5, 0.5]], "relaxed_in": "r²SCAN", "starting_structure": "a guess, made by putting other elements into a known structure and scaling its cell"}, "values": {"filled_shells": {"Nb 4d": {"electrons_per_atom": 4.3, "centre_eV": -2.27, "lower_mark_eV": -4.4, "upper_mark_eV": -0.6}, "W 5d": {"electrons_per_atom": 4.9, "centre_eV": -2.08, "lower_mark_eV": -4.0, "upper_mark_eV": -0.6}, "Al 3p": {"electrons_per_atom": 2.2, "centre_eV": -2.99, "lower_mark_eV": -5.9, "upper_mark_eV": -0.8}}, "states_at_the_fermi_level_per_eV_per_atom": 0.43, "mean_states_per_eV_per_atom_in_ranges_from_the_fermi_level": {"−1.5 to 0 eV": 1.06, "−0.3 to 0 eV": 0.57, "0 to 0.3 eV": 0.45, "0 to 1.5 eV": 0.54}, "shares_at_the_fermi_level_percent": {"Nb 4d": 41, "W 5d": 38, "Al 3p": 3, "the rest": 18}, "states_at_the_fermi_level_per_eV_per_atom_of_its_element": {"Nb 4d": 0.35, "W 5d": 0.41, "Al 3p": 0.14}}, "ground_state": {"method": "r²SCAN", "program": "our DFT code", "energy_above_hull_meV_per_atom": 62, "magnetic_order": "none"}, "notes_on_the_results": {"notes": ["Within 1.5 eV of the Fermi level the density of states, per eV and atom and averaged over about 0.1 eV, is highest (1.38) at −1.05 eV. Within 1.5 eV of the Fermi level it is lowest (0.40) at +0.10 eV."]}, "run_times": {"this_property": ["Our DFT code, r²SCAN single point with density of states (10 atoms, 363 k-points, 2,000-point k-mesh for the density of states): 17 s on 16 vCPUs (AMD EPYC)."]}}